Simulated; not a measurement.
{"property": "local vibrational modes of a defect", "host": "wurtzite BeO", "formula": "BeO", "defect": "a vacancy of Be paired with an interstitial H", "symbol": "v_Be–H_i", "charge": "-1", "space_group_of_the_host": "P6_3mc", "series": ["Local modes of an interstitial H paired with another defect, in wurtzite BeO", "Local modes of v_Be–H_i in wurtzite BeO, by charge", "Local modes of v_Be–H_i(-1) across hosts"], "method": "Every value is calculated by DFT, and not measured, in the plane-wave PAW program VASP 6.6.1, and is in the meta-GGA r²SCAN unless it's under another method's name. The cell has 104 sites, on the lattice of r²SCAN in our DFT code, with one mean-value k-point, a cutoff of 500 eV and the PAW files Be, H_GW and O_GW_new. Its charge has a uniform background, and its forces no correction for that. Each run began with a rough one in PBEsol, from neutral atoms, whose mismatch in charge can set off a BRMIX warning there. The form and spin that it starts from were the lowest at this charge in HSE06, in a search of many sites, shapes and spins in our DFT code, on an earlier build, in which this charge is stable for some Fermi levels. That leaves out states whose carrier spreads into the host's bands. Such a search misses a lower form in about 4% of cases. r²SCAN relaxed that start, and moved the light atom (H#1) by ±0.02 Å along three axes. The other force constants began as the perfect supercell's in r²SCAN, with guessed springs for new bonds. Those that a local mode needs were then calculated, by further moves along it, until at least 95% of it lay along calculated moves. That analysis is by our own code. To compare methods, the screened hybrid HSE06 and the GGAs PBEsol and RPBE were each set to relax the defect in that cell, and to move it there along the highest of those modes, up to three (only the highest of a degenerate set), allowing for a small change in their shape. All keep that one lattice. Each method's own would change its values. A stretch's anharmonic levels solve Schrödinger's equation on r²SCAN's curve along that mode alone. That leaves out its coupling to bends, rotation and the neighbours' own motion, which matters most for H between two atoms or in a strong hydrogen bond. There is no dispersion term, spin–orbit coupling, temperature or zero-point expansion of the lattice.", "lab_check": "For modes of H, r²SCAN passed a check against 43 measured lines, mostly stretches, in Si, Ge, III–V and II–VI compounds and oxides. Taking the anharmonic fundamental where one is given, it was 3.3% off on average and 12% at worst, and its changes between defects in one host were 15% off, with the right sign in all 61 that were over 3%. Ten of those stretches have only a harmonic value, which was 5% too high on average. With the same anharmonic shifts, HSE06 was about 4% off (mostly too high), PBEsol 6% (mostly too low) and RPBE 3%. Over both H and heavier atoms, 45 isotope shifts were 4.6% off. Most of the measured lines were read in abstracts, reviews and tables, and no mode in a gap of the host's bands was among them.", "known_error": "In 95 defects in oxides, nitrides and other crystals with wide gaps, a cell of about twice this size changed local modes by 0.5% on average and 2.6% at most, but for one that relaxed otherwise. A 2×2×2 k-mesh changed those of about 120 defects by 0.2% on average and 3% at most. Harder PAW files at 950 eV changed 115 defects' modes by 0.5% on average and 7% at most. Moving every atom changed three defects' by at most 0.2%. A mode near a band's edge can count as local in one cell and not in another, and one can be missed if it's weakly localised, above all in a gap, or if it lies mostly on a displaced neighbour. Under 1,000 cm⁻¹ HSE06's values, which come from its forces, are now and then rough. ", "definitions": "A local mode here lies outside the perfect crystal's phonon bands (over 1% above their top, or in a gap and 2.5% clear of them), and has at least 30% of its kinetic energy on the light atoms and their neighbours. The defect's other atoms may have modes of their own, which are given apart, and only where they were calculated and lie over 2% above the bands. The point group is that of the atoms within about 3 Å of the defect, to 0.05 Å. Modes that it makes degenerate are given as one, at their mean, since the cell's shape and its k-points can split them, and can lower the point group too. Wavenumbers are harmonic unless they're called anharmonic, and are for each element's commonest isotope. Whether a mode shows in infrared absorption or Raman scattering isn't calculated. A light atom's force constants and own wavenumbers are with every other atom held, along its three principal axes, and aren't lines of a spectrum. Its quartiles are those of the wavenumbers among which its kinetic energy along that axis is shared once all atoms move. Inside the host's bands these are rough, since they rest mostly on the perfect crystal's force constants, and are no sharp lines. A small v is a vacancy.", "structure_in_r²SCAN": {"shape": "One H lies between the sites, with 1 O at 1.00 Å. A 4-fold site of Be is empty, 0.68 Å from the H.", "point_group": "Cs", "atoms_Å": {"H#1": "0.000 0.000 0.000", "O#2": "-0.818 -0.470 -0.320", "O#3": "1.997 -0.533 -0.354"}, "largest_force_left_eV/Å": 0.006}, "electrons_in_r²SCAN": {"net_spin_μB": 0, "least_gap_within_one_spin_at_the_k_point_eV": 8.34, "energies_of_other_net_spins_above_it_unrelaxed_eV": {"2 μB": 8.64}}, "top_of_the_host's_phonon_bands_in_r²SCAN": "1090 cm⁻¹, from the force constants of a perfect cell of 224 sites. Those lack the long-range field of the longest longitudinal optical waves, which may lie higher, or in a gap. Without that field a gap among the optical bands can also close, and a mode in it then isn't listed.", "local_modes": [{"r²SCAN_wavenumber_cm⁻¹": 3231, "degeneracy": 1, "lies": "197% above the host's phonon bands", "motion": "It mainly stretches O#2–H#1.", "shares_of_its_kinetic_energy": {"H#1": 0.94, "O#2": 0.06}, "moves_for_a_longest_of_1": {"H#1": "0.82 0.47 0.32", "O#2": "-0.05 -0.03 -0.02"}, "changes_of_bonds_with_those_moves": {"H#1–O#2": 1.06}, "direction_of_H#1's_move": "71° from the c axis", "isotopes_in_r²SCAN": [{"change": "D in place of H at H#1", "wavenumber_cm⁻¹": 2353, "shift_cm⁻¹": -878.5, "ratio_of_H's_to_D's": 1.373}, {"change": "¹⁸O in place of ¹⁶O at O#2", "wavenumber_cm⁻¹": 3221, "shift_cm⁻¹": -10.3}], "anharmonic_in_r²SCAN": {"fundamental_cm⁻¹": 2992, "change_from_the_harmonic_%": -7.4, "first_overtone_cm⁻¹": 5725, "fundamental_with_D_cm⁻¹": 2228, "ratio_of_H's_to_D's": 1.343, "change_in_O#2–H#1_in_Å_and_energy_in_eV": ["-0.267 2.809", "-0.133 0.464", "0.000 0.000", "0.133 0.232", "0.267 0.672", "0.400 1.102", "0.534 1.445"]}, "by_method_cm⁻¹": {"r²SCAN": 3231, "HSE06": 3308, "PBEsol": 2978, "RPBE": 3119}, "methods'_range_as_%_of_their_mean": 10.5}, {"r²SCAN_wavenumber_cm⁻¹": 1118, "degeneracy": 1, "lies": "3% above the host's phonon bands, but so near them that the longest longitudinal optical waves, which the cell lacks, may reach it", "motion": "H#1 moves across its bond to O#2: a bend, or wag.", "shares_of_its_kinetic_energy": {"H#1": 0.56, "O#2": 0.05}, "moves_for_a_longest_of_1": {"H#1": "-0.27 -0.17 0.95", "O#2": "0.02 0.01 -0.07"}, "direction_of_H#1's_move": "19° from the c axis", "isotopes_in_r²SCAN": [{"change": "D in place of H at H#1", "no_value": "It then mixes with other modes, or no longer counts as local."}], "by_method_cm⁻¹": {"r²SCAN": 1118, "HSE06": 1123, "PBEsol": 1082, "RPBE": 1096}, "methods'_range_as_%_of_their_mean": 3.7}, {"r²SCAN_wavenumber_cm⁻¹": 1103, "degeneracy": 1, "lies": "1% above the host's phonon bands, but so near them that the longest longitudinal optical waves, which the cell lacks, may reach it", "motion": "H#1 moves across its bond to O#2: a bend, or wag.", "shares_of_its_kinetic_energy": {"H#1": 0.48, "O#2": 0.05}, "moves_for_a_longest_of_1": {"H#1": "-0.50 0.87 0.01", "O#2": "0.04 -0.07 0.00"}, "direction_of_H#1's_move": "89° from the c axis", "isotopes_in_r²SCAN": [{"change": "D in place of H at H#1", "no_value": "It then mixes with other modes, or no longer counts as local."}], "by_method_cm⁻¹": {"r²SCAN": 1103, "HSE06": 1115, "PBEsol": 1074, "RPBE": 1087}, "methods'_range_as_%_of_their_mean": 3.7}], "light_atoms_in_r²SCAN": [{"atom": "H#1", "neighbours_Å": {"O#2": 0.996}, "nearest_N_O_or_F_that_it_faces": "O#3, at 2.10 Å from it and 2.82 Å from O#2, with an angle of 127° at the H", "principal_axes": [{"axis": "-0.82 -0.47 -0.32", "force_constant_eV/Å²": 36.5, "own_wavenumber_cm⁻¹": 3137, "quartiles_cm⁻¹": [3230, 3230, 3230]}, {"axis": "-0.27 -0.17 0.95", "force_constant_eV/Å²": 3.69, "own_wavenumber_cm⁻¹": 998, "quartiles_cm⁻¹": [860, 1120, 1120]}, {"axis": "-0.50 0.86 0.02", "force_constant_eV/Å²": 3.46, "own_wavenumber_cm⁻¹": 967, "quartiles_cm⁻¹": [810, 980, 1100]}], "harmonic_zero_point_energy_saved_by_D_meV": 90}], "bonds_by_method_Å": {"H#1–O#2": {"r²SCAN": 0.996, "HSE06": 0.992, "PBEsol": 1.018, "RPBE": 1.004}, "H#1···O#3": {"r²SCAN": 2.097, "HSE06": 2.107, "PBEsol": 2.064, "RPBE": 2.069}}, "host_crystal": {"primitive_cell_Å": ["2.6907 0.0000 0.0000", "-1.3454 2.3303 0.0000", "0.0000 0.0000 4.3706"], "supercell_matrices": {"104 sites": [[-1, -4, 0], [-3, 1, 0], [-1, -2, -2]]}}, "run_times": ["r²SCAN relaxation, force constants and local modes, in VASP, in the small cell (104 atoms): 1,675 s on 16 vCPUs (AMD EPYC).", "HSE06 relaxation and displacements, in VASP, in the small cell (104 atoms): 2,498 s on 16 vCPUs (AMD EPYC).", "PBEsol relaxation and displacements, in VASP, in the small cell (104 atoms): 664 s on 16 vCPUs (Intel Xeon).", "RPBE relaxation and displacements, in VASP, in the small cell (104 atoms): 409 s on 16 vCPUs (AMD EPYC).", "r²SCAN single point at another spin, in VASP, in the small cell (104 atoms): 226 s on 16 vCPUs (AMD EPYC)."]}